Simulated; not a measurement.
{"material": "Immm Nb₃B₄(001) on I4mm BaSrTi₂O₆(100) [perovskite (110)]", "family": "metals on semiconductors and insulators", "design": {"substrate": "BaSrTi2O6", "film": "Nb3B4", "fit": 1}, "method": "One abrupt interface between two stoichiometric slabs in vacuum, at 0 K, with the film strained to the substrate. Indices are on the axes of each space group's standard setting. Each crystal was relaxed beforehand in r²SCAN+rVV10 in VASP. The learned potential PET-MAD ranked its faces and endings, and with D3 chose the arrangement, and but for magnetic metals and some other magnets set the film's thinning and inner displacements and each slab's far face, which DFT holds as they are. r²SCAN+rVV10 in our DFT code (PAW, 480 eV, dipole correction) relaxed up to 6 Å on each side of the interface, and the same atoms of each slab alone, for up to three pairs of endings. The values are those of the pair with the highest work of separation less the cost of its two cuts, which is the potential's less what the bare slabs gain in DFT. Band edges are those of the unstrained bulk crystals in HSE06, plus any spin–orbit shift from r²SCAN in VASP, lined up by the atoms' potentials in each slab's middle, and followed to the interface along any field there.", "check_against_measurements": {"summary": "The barriers were compared with published measurements on 249 pairs, whatever face was measured and with a pair's two barriers related by its measured gap, and were 0.45 eV off for electrons and 0.53 for holes (root mean square), with the largest misses on wide gaps. Their differences between two substrates under one metal beat predicting none, though for electrons only narrowly without the gaps of over 5 eV, but those between two metals on one substrate didn't: they were 0.44 eV off against 0.38, though 70% of those measured at 0.2 eV or more had the right sign. The works were compared with those of 62 pairs, mostly from liquid drops on ceramics or glass and then raised by 28% (the median by which the solid metals' calculated surface energies exceed their liquids' measured surface tensions), and were 0.76 J/m² too high on average, most of all on nitrides, SiC and diamond, and their differences were worse than predicting none (1.04 against 0.54 J/m²). The dipole is unchecked. Where two metals' barriers were calculated to differ by 0.65 eV or more, the measured difference was typically a third of that, so a ranking of metals is the calculation's, and may not hold in real contacts. The 25 electron barriers that were calculated at 0.6 eV or less, with 1.5 eV or more for holes, were 0.5 eV too low on average. About a fifth of the library was added after this comparison: most of its magnets, ordered alloys and semimetals, every crystal of over 24 atoms, and those with Pr, Nd or a noble gas. Eleven electron barriers with those metals, seven of them Cr's, were then 0.77 eV off, or 0.43 without Cr on BN, which was 2.2 eV too low. Three more were stopped unfinished.", "properties": {"electron barrier": {"bar": "missed, with an error in a change of substrate of 0.63 eV, against a bar of 0.40 and 1.31 for predicting no change", "least_change_taken_as_resolved": "0.65 eV"}, "hole barrier": {"bar": "missed, with an error in a change of substrate of 0.80 eV, against a bar of 0.40 and 1.71 for predicting no change", "least_change_taken_as_resolved": "0.8 eV"}}, "failed": {"a barrier's change between two metals on one substrate": "an error of 0.44 eV, against a bar of 0.40 and 0.38 for predicting no change", "work of separation": "an error in a change of 1.04 J/m², against a bar of 0.45 and 0.54 for predicting no change"}}, "known_limit": "Against measurements of liquid metals on crystals with a gap, this method's works of separation did worse than predicting no change. They are those of ideal, clean faces, and can be many times the measured ones, above all on diamond, SiC and nitrides. Our DFT code often warns that a k-mesh, which is shifted off Γ, lacks the crystal's symmetry. For 107 bulk crystals with that warning, the HSE06 gaps were within 0.1 eV of VASP's. Its effect on the slabs is untested.", "warnings": ["BaSrTi₂O₆ is a small ordered cell, which stands for a crystal whose mixed atoms are usually disordered. Its gap and band edges may differ from a random one's by a few tenths of an eV.", "Nothing tests how far the two crystals would react in time, or whether this interface could be grown. Other faces, endings or oxygen contents can give very different values."], "caution": "Some of these results are doubtful; see the notes after them.", "substrate": {"formula": "BaSrTi2O6", "space_group": "I4mm", "lattice_lengths_A": [5.577, 5.577, 7.928], "face": "(100)", "cells_in_the_ending": 1, "outer_planes_before_relaxing": "O₂, BaSrTi₂O₂ at 1.4 Å, O₄ at 2.8 Å (the cut goes through a plane of O₄, and leaves it partly filled, with O₂)", "on_the_relaxed_bare_face": "each element's outermost atom lies at a depth of 0.0 Å for O, 0.9 Å for Ba, 1.1 Å for Sr and 1.2 Å for Ti", "hse06_gap_eV": 3.31, "r2scan_rvv10_gap_without_spin_orbit_coupling_eV": 2.23, "spin_orbit_coupling_included": true, "bare_ionisation_energy_eV": 7.02, "bare_electron_affinity_eV": 3.72}, "film": {"formula": "Nb3B4", "space_group": "Immm", "lattice_lengths_A": [3.141, 3.298, 14.069], "face": "(001)", "cells_in_the_ending": 1, "outer_planes_before_relaxing": "Nb, B at 0.7 Å, B at 1.7 Å, Nb at 2.6 Å", "on_the_relaxed_bare_face": "each element's outermost atom lies at a depth of 0.0 Å for Nb and 0.8 Å for B", "note": "The lattice lengths are the unstrained crystal's, and the bare levels the strained film's.", "bare_work_function_eV": 4.38}, "fit": "9 cells of Nb₃B₄(001) on 2 of BaSrTi₂O₆(100), with [010] along [011], in 88.4 Å² and 266 atoms; the film is strained by −2.0% and −3.2% in the plane and +1.4% along its normal", "values": {"electron_barrier_eV": 0.08, "hole_barrier_eV": 3.23, "work_of_separation_J_per_m2": 2.42, "shortest_distance_across_A": 1.91, "interface_dipole_eV": 0.59}, "standard_errors": {"electron_barrier_eV": 0.2, "hole_barrier_eV": 0.2, "interface_dipole_eV": 0.2}, "definitions": {"electron_barrier_eV": "The substrate's conduction edge less the Fermi level.", "hole_barrier_eV": "The Fermi level less the substrate's valence edge.", "work_of_separation_J_per_m2": "The energy to part the interface into two relaxed slabs, with the film still strained.", "shortest_distance_across_A": "The shortest distance between an atom of the substrate and one of the film.", "interface_dipole_eV": "How far joining raises the film's levels against the substrate's, from where a common vacuum level puts them.", "standard_errors": "Rough allowances for tied endings, a field in a slab, charge in r²SCAN's bands or a semimetal's gap on the k-mesh. They aren't statistical, and leave out the method's own error."}, "search": ["the learned potential PET-MAD, with D3's dispersion, relaxed 32 placings, and has a work of separation of 2.52 J/m² for this one", "BaSrTi₂O₆ ends, before relaxing and in one cell of its face, in O₂, BaSrTi₂O₂ at 1.4 Å, O₄ at 2.8 Å (the cut goes through a plane of O₄, and leaves it partly filled, with O₂)", "Nb₃B₄ ends, before relaxing and in one cell of its face, in Nb, B at 0.7 Å, B at 1.7 Å, Nb at 2.6 Å", "BaSrTi₂O₆'s indices are on its ordered cell's axes, and its (100) is the (110) face of its parent perovskite"], "other_endings": [], "bonding": "shortest distance across 1.91 Å (Nb–O, the film's atom first); contacts within 1.17 times their covalent radii and 0.7 Å of both atoms' shortest: Nb–O 12.4 per nm² at 1.91–2.45 Å", "structure": {"cell_A": [[5.577, 7.928, 0.0], [-5.577, 7.928, 0.0], [0.0, 0.0, 46.08]], "symbols": "O O Ba Sr Ti Ti O O O O O O Ba Sr Ti Ti O O O O O O Ba Sr Ti Ti O O O O O O Ba Sr Ti Ti O O O O O O Ba Sr Ti Ti O O O O O O Ba Sr Ti Ti O O O O O O Ba Sr Ti Ti O O O O O O Ba Sr Ti Ti O O O O O O Ba Sr Ti Ti O O O O O O Ba Sr Ti Ti O O O O O O Ba Sr Ti Ti O O O O O O Ba Sr Ti Ti O O O O O O Ba Sr Ti Ti O O O O O O Ba Sr Ti Ti O O O O Nb B B Nb B B Nb Nb B B Nb B B Nb Nb B B Nb B B Nb Nb B B Nb B B Nb Nb B B Nb B B Nb Nb B B Nb B B Nb Nb B B Nb B B Nb Nb B B Nb B B Nb Nb B B Nb B B Nb Nb B B Nb B B Nb Nb B B Nb B B Nb Nb B B Nb B B Nb Nb B B Nb B B Nb Nb B B Nb B B Nb Nb B B Nb B B Nb Nb B B Nb B B Nb Nb B B Nb B B Nb Nb B B Nb B B Nb", "substrate_atoms": 140, "positions_from_the_learned_potential_A": [[1.21, 2.05, 6.6], [-1.24, 13.71, 6.59], [-0.0, 7.88, 7.52], [-0.03, 3.92, 7.77], [3.04, 5.9, 7.76], [-3.07, 9.89, 7.76], [2.77, 7.87, 7.64], [-2.77, 11.82, 7.75], [4.06, 5.95, 9.25], [1.21, 5.86, 8.95], [-4.08, 9.79, 9.24], [-1.24, 9.83, 8.97], [-2.8, 11.86, 10.52], [2.8, 7.92, 10.51], [-0.06, 1.98, 10.48], [0.05, 5.98, 10.48], [-0.01, 3.87, 10.48], [0.02, 7.84, 10.49], [-4.18, 9.84, 11.88], [-1.4, 9.84, 11.88], [-1.39, 13.8, 11.89], [1.39, 5.87, 11.89], [-0.0, 7.89, 13.28], [0.0, 3.95, 13.28], [2.79, 5.95, 13.28], [-2.79, 9.91, 13.28], [2.79, 7.84, 13.28], [-2.79, 11.81, 13.28], [-1.39, 13.8, 14.67], [1.39, 5.87, 14.67], [-4.18, 9.84, 14.68], [-1.4, 9.84, 14.68], [-2.79, 11.86, 16.07], [2.79, 7.92, 16.07], [0.0, 1.98, 16.07], [0.0, 5.95, 16.07], [0.0, 3.88, 16.07], [-0.0, 7.84, 16.07], [-4.18, 9.84, 17.46], [-1.4, 9.84, 17.46], [-1.39, 13.8, 17.47], [1.39, 5.87, 17.47], [-0.0, 7.89, 18.86], [-0.0, 3.95, 18.86], [2.79, 5.95, 18.86], [-2.79, 9.91, 18.86], [2.79, 7.84, 18.86], [-2.79, 11.81, 18.86], [4.13, 5.91, 20.33], [1.34, 5.87, 20.26], [-4.12, 9.84, 20.35], [-1.33, 9.87, 20.21], [-2.79, 11.86, 21.66], [2.79, 7.88, 21.54], [-0.02, 1.92, 21.63], [0.02, 5.92, 21.64], [0.01, 3.91, 21.72], [-0.02, 7.87, 21.67], [-4.16, 9.87, 23.28], [-1.48, 9.8, 22.91], [4.16, 5.93, 23.29], [1.44, 6.03, 23.02], [-0.06, 7.92, 24.39], [0.01, 3.91, 24.26], [2.7, 5.89, 24.51], [-2.82, 9.94, 24.66], [2.8, 7.88, 25.34], [2.73, 4.0, 24.77], [0.99, 5.66, 25.62], [-1.02, 10.11, 25.34], [1.21, 9.98, 6.6], [-1.24, 5.78, 6.59], [-0.0, 15.81, 7.52], [-0.03, 11.84, 7.77], [-2.54, 5.9, 7.76], [2.51, 9.89, 7.76], [-2.81, 7.87, 7.64], [2.8, 11.82, 7.75], [-1.52, 5.95, 9.25], [1.21, 13.79, 8.95], [1.5, 9.79, 9.24], [-1.24, 1.91, 8.97], [2.77, 11.86, 10.52], [-2.78, 7.92, 10.51], [-0.06, 9.91, 10.48], [0.05, 13.91, 10.48], [-0.01, 11.8, 10.48], [0.02, 15.77, 10.49], [1.4, 9.84, 11.88], [4.18, 9.84, 11.88], [-1.39, 5.87, 11.89], [1.39, 13.8, 11.89], [-0.0, 15.82, 13.28], [-0.0, 11.88, 13.28], [-2.79, 5.95, 13.28], [2.79, 9.91, 13.28], [-2.79, 7.84, 13.28], [2.79, 11.81, 13.28], [-1.39, 5.87, 14.67], [1.39, 13.8, 14.67], [1.4, 9.84, 14.68], [4.18, 9.84, 14.68], [2.79, 11.86, 16.07], [-2.79, 7.92, 16.07], [0.0, 9.91, 16.07], [-0.0, 13.88, 16.07], [-0.0, 11.81, 16.07], [0.0, 15.77, 16.07], [1.4, 9.84, 17.46], [4.18, 9.84, 17.46], [-1.39, 5.87, 17.47], [1.39, 13.8, 17.47], [-0.0, 15.82, 18.86], [0.0, 11.88, 18.86], [-2.79, 5.95, 18.86], [2.79, 9.91, 18.86], [-2.79, 7.84, 18.86], [2.79, 11.81, 18.86], [-1.44, 5.89, 20.35], [1.34, 13.79, 20.21], [1.47, 9.82, 20.34], [-1.33, 1.94, 20.26], [2.8, 11.84, 21.67], [-2.79, 7.88, 21.65], [-0.1, 9.83, 21.61], [0.1, 13.85, 21.62], [0.01, 11.83, 21.66], [0.03, 15.8, 21.66], [1.45, 9.81, 23.29], [4.16, 9.72, 23.02], [-1.4, 5.88, 23.29], [-4.09, 5.94, 22.9], [-5.5, 7.83, 24.39], [0.02, 11.84, 24.11], [-2.72, 5.81, 24.7], [2.9, 9.85, 24.51], [-2.78, 7.88, 24.95], [2.87, 11.75, 24.78], [1.05, 13.58, 25.34], [-0.97, 2.16, 25.62], [1.25, 10.96, 39.49], [1.56, 8.76, 38.75], [0.32, 9.64, 37.82], [2.49, 10.08, 36.9], [2.8, 7.88, 35.98], [-2.16, 3.47, 35.03], [3.73, 9.2, 34.28], [1.56, 8.76, 32.43], [1.25, 10.96, 31.68], [2.48, 10.09, 30.73], [2.18, 12.29, 29.8], [2.48, 10.1, 28.88], [3.72, 9.21, 28.08], [-2.16, 3.41, 27.0], [-0.61, 8.32, 39.49], [-0.3, 6.11, 38.75], [-1.54, 6.99, 37.82], [0.63, 7.44, 36.9], [0.94, 5.23, 35.98], [1.56, 8.76, 35.03], [1.87, 6.56, 34.28], [-0.3, 6.12, 32.43], [-0.62, 8.32, 31.68], [0.62, 7.43, 30.73], [0.32, 9.64, 29.81], [0.62, 7.44, 28.89], [1.87, 6.55, 28.08], [1.68, 8.72, 27.17], [-2.47, 5.67, 39.49], [-2.16, 3.47, 38.75], [2.18, 12.28, 37.82], [-1.23, 4.79, 36.9], [-0.92, 2.59, 35.98], [-0.3, 6.12, 35.03], [0.01, 3.91, 34.28], [-2.16, 3.47, 32.43], [-2.47, 5.68, 31.67], [-1.23, 4.8, 30.72], [-1.55, 6.99, 29.79], [-1.25, 4.78, 28.85], [0.01, 3.91, 27.99], [-0.28, 6.06, 27.16], [3.73, 9.2, 39.49], [4.04, 6.99, 38.75], [2.8, 7.88, 37.82], [4.96, 8.32, 36.9], [-0.3, 14.04, 35.98], [0.32, 1.71, 35.03], [-4.95, 7.44, 34.28], [4.04, 7.0, 32.43], [3.73, 9.2, 31.68], [4.97, 8.32, 30.73], [-0.92, 2.61, 29.81], [4.97, 8.32, 28.89], [-4.96, 7.47, 27.93], [0.29, 1.76, 27.17], [1.87, 6.56, 39.49], [2.18, 4.35, 38.75], [0.94, 5.23, 37.82], [3.11, 5.67, 36.9], [-2.16, 11.4, 35.98], [4.04, 7.0, 35.03], [-1.23, 12.72, 34.28], [2.18, 4.35, 32.43], [1.86, 6.55, 31.68], [3.11, 5.67, 30.73], [2.8, 7.88, 29.84], [3.11, 5.66, 28.88], [-1.24, 12.71, 27.96], [3.91, 7.03, 27.17], [0.01, 3.91, 39.49], [0.32, 1.71, 38.75], [-0.92, 2.59, 37.82], [1.25, 3.03, 36.9], [-4.02, 8.76, 35.98], [2.18, 4.35, 35.03], [-3.09, 10.08, 34.28], [0.32, 1.71, 32.43], [0.01, 3.91, 31.68], [1.25, 3.03, 30.72], [0.93, 5.22, 29.81], [1.27, 3.05, 28.86], [-3.08, 10.09, 27.95], [2.17, 4.42, 27.0], [-1.23, 12.72, 39.49], [-0.92, 10.52, 38.75], [-2.16, 11.4, 37.82], [0.01, 11.84, 36.9], [0.32, 9.64, 35.98], [0.94, 13.16, 35.03], [1.25, 10.96, 34.28], [-0.92, 10.52, 32.43], [-1.23, 12.72, 31.68], [0.01, 11.84, 30.73], [-0.3, 14.05, 29.81], [0.01, 11.84, 28.91], [1.25, 10.97, 27.96], [0.93, 13.21, 27.21], [-3.09, 10.08, 39.49], [-2.78, 7.87, 38.75], [-4.02, 8.76, 37.82], [-1.85, 9.2, 36.9], [-1.54, 7.0, 35.98], [-0.92, 10.52, 35.03], [-0.61, 8.32, 34.28], [-2.78, 7.88, 32.43], [-3.09, 10.08, 31.67], [-1.85, 9.19, 30.72], [-2.17, 11.4, 29.8], [-1.85, 9.17, 28.87], [-0.6, 8.29, 27.93], [-0.91, 10.48, 27.21], [-4.95, 7.44, 39.49], [0.94, 13.16, 38.75], [-0.3, 14.04, 37.82], [-3.71, 6.56, 36.9], [2.18, 12.28, 35.98], [-2.78, 7.88, 35.03], [-2.47, 5.68, 34.28], [0.94, 13.16, 32.43], [-4.95, 7.44, 31.68], [-3.71, 6.56, 30.72], [-4.02, 8.77, 29.79], [-3.71, 6.58, 28.87], [-2.49, 5.67, 27.95], [-2.78, 7.88, 27.07]], "relaxed_positions_A": [[1.21, 2.05, 6.6], [-1.24, 13.71, 6.59], [-0.0, 7.88, 7.52], [-0.03, 3.92, 7.77], [3.04, 5.9, 7.76], [-3.07, 9.89, 7.76], [2.77, 7.87, 7.64], [-2.77, 11.82, 7.75], [4.06, 5.95, 9.25], [1.21, 5.86, 8.95], [-4.08, 9.79, 9.24], [-1.24, 9.83, 8.97], [-2.8, 11.86, 10.52], [2.8, 7.92, 10.51], [-0.06, 1.98, 10.48], [0.05, 5.98, 10.48], [-0.01, 3.87, 10.48], [0.02, 7.84, 10.49], [-4.18, 9.84, 11.88], [-1.4, 9.84, 11.88], [-1.39, 13.8, 11.89], [1.39, 5.87, 11.89], [0.0, 7.89, 13.28], [0.0, 3.95, 13.28], [2.79, 5.95, 13.28], [-2.79, 9.91, 13.28], [2.79, 7.84, 13.28], [-2.79, 11.81, 13.28], [-1.39, 13.8, 14.67], [1.39, 5.87, 14.67], [-4.18, 9.84, 14.68], [-1.4, 9.84, 14.68], [-2.79, 11.86, 16.07], [2.79, 7.92, 16.07], [0.0, 1.98, 16.07], [0.0, 5.95, 16.07], [0.0, 3.88, 16.07], [0.0, 7.84, 16.07], [-4.18, 9.84, 17.46], [-1.4, 9.84, 17.46], [-1.39, 13.8, 17.47], [1.39, 5.87, 17.47], [0.0, 7.89, 18.86], [0.0, 3.95, 18.86], [2.79, 5.95, 18.86], [-2.79, 9.91, 18.86], [2.79, 7.84, 18.86], [-2.79, 11.81, 18.86], [4.14, 5.91, 20.34], [1.35, 5.88, 20.26], [-4.14, 9.83, 20.34], [-1.34, 9.88, 20.24], [-2.79, 11.87, 21.64], [2.8, 7.88, 21.55], [-0.01, 1.91, 21.63], [0.01, 5.92, 21.63], [0.0, 3.91, 21.71], [-0.03, 7.89, 21.68], [-4.21, 9.87, 23.23], [-1.54, 9.77, 22.96], [4.16, 5.92, 23.33], [1.46, 6.05, 23.03], [-0.02, 7.89, 24.4], [0.01, 3.91, 24.24], [2.67, 5.85, 24.52], [-2.72, 9.89, 24.46], [2.78, 7.88, 25.36], [2.69, 3.94, 24.75], [0.98, 5.61, 25.64], [-1.03, 10.11, 25.4], [1.21, 9.98, 6.6], [-1.24, 5.78, 6.59], [-0.0, 15.81, 7.52], [-0.03, 11.84, 7.77], [-2.54, 5.9, 7.76], [2.51, 9.89, 7.76], [-2.81, 7.87, 7.64], [2.8, 11.82, 7.75], [-1.52, 5.95, 9.25], [1.21, 13.79, 8.95], [1.5, 9.79, 9.24], [-1.24, 1.91, 8.97], [2.77, 11.86, 10.52], [-2.78, 7.92, 10.51], [-0.06, 9.91, 10.48], [0.05, 13.91, 10.48], [-0.01, 11.8, 10.48], [0.02, 15.77, 10.49], [1.4, 9.84, 11.88], [4.18, 9.84, 11.88], [-1.39, 5.87, 11.89], [1.39, 13.8, 11.89], [0.0, 15.82, 13.28], [0.0, 11.88, 13.28], [-2.79, 5.95, 13.28], [2.79, 9.91, 13.28], [-2.79, 7.84, 13.28], [2.79, 11.81, 13.28], [-1.39, 5.87, 14.67], [1.39, 13.8, 14.67], [1.4, 9.84, 14.68], [4.18, 9.84, 14.68], [2.79, 11.86, 16.07], [-2.79, 7.92, 16.07], [0.0, 9.91, 16.07], [0.0, 13.88, 16.07], [0.0, 11.81, 16.07], [0.0, 15.77, 16.07], [1.4, 9.84, 17.46], [4.18, 9.84, 17.46], [-1.39, 5.87, 17.47], [1.39, 13.8, 17.47], [0.0, 15.82, 18.86], [0.0, 11.88, 18.86], [-2.79, 5.95, 18.86], [2.79, 9.91, 18.86], [-2.79, 7.84, 18.86], [2.79, 11.81, 18.86], [-1.44, 5.9, 20.34], [1.35, 13.79, 20.23], [1.44, 9.83, 20.35], [-1.36, 1.94, 20.27], [2.8, 11.84, 21.66], [-2.79, 7.87, 21.59], [-0.03, 9.83, 21.59], [0.08, 13.85, 21.62], [0.0, 11.83, 21.69], [0.02, 15.79, 21.67], [1.42, 9.82, 23.31], [4.12, 9.7, 23.04], [-1.38, 5.88, 23.25], [-4.06, 5.98, 22.95], [-5.54, 7.86, 24.4], [0.03, 11.84, 24.15], [-2.79, 5.84, 24.58], [2.91, 9.88, 24.52], [-2.81, 7.92, 24.91], [2.86, 11.78, 24.76], [1.06, 13.58, 25.4], [-0.97, 2.21, 25.63], [1.23, 10.96, 39.59], [1.54, 8.76, 38.86], [0.3, 9.64, 37.93], [2.47, 10.08, 37.0], [2.78, 7.88, 36.09], [-2.18, 3.47, 35.14], [3.71, 9.2, 34.39], [1.54, 8.76, 32.54], [1.23, 10.96, 31.77], [2.47, 10.08, 30.82], [2.16, 12.28, 29.89], [2.46, 10.1, 28.94], [3.7, 9.2, 28.13], [-2.17, 3.4, 27.07], [-0.63, 8.32, 39.59], [-0.32, 6.11, 38.86], [-1.56, 7.0, 37.93], [0.61, 7.44, 37.0], [0.92, 5.24, 36.09], [1.54, 8.76, 35.14], [1.85, 6.56, 34.39], [-0.32, 6.12, 32.54], [-0.63, 8.32, 31.76], [0.6, 7.43, 30.82], [0.3, 9.64, 29.9], [0.6, 7.44, 28.95], [1.85, 6.55, 28.13], [1.65, 8.73, 27.24], [-2.49, 5.68, 39.59], [-2.18, 3.47, 38.86], [2.16, 12.28, 37.93], [-1.25, 4.79, 37.0], [-0.94, 2.59, 36.09], [-0.32, 6.12, 35.14], [-0.01, 3.91, 34.39], [-2.18, 3.47, 32.54], [-2.49, 5.68, 31.76], [-1.25, 4.8, 30.81], [-1.57, 6.99, 29.88], [-1.27, 4.78, 28.92], [-0.01, 3.92, 28.06], [-0.27, 6.06, 27.23], [3.71, 9.2, 39.59], [4.02, 7.0, 38.86], [2.78, 7.88, 37.93], [4.95, 8.32, 37.0], [-0.32, 14.04, 36.09], [0.3, 1.71, 35.14], [-4.97, 7.44, 34.39], [4.02, 7.0, 32.54], [3.71, 9.2, 31.76], [4.95, 8.32, 30.82], [-0.93, 2.6, 29.89], [4.95, 8.32, 28.95], [-4.98, 7.46, 28.01], [0.23, 1.77, 27.26], [1.85, 6.56, 39.59], [2.16, 4.35, 38.86], [0.92, 5.23, 37.93], [3.09, 5.68, 37.0], [-2.18, 11.4, 36.09], [4.02, 7.0, 35.14], [-1.25, 12.72, 34.39], [2.16, 4.35, 32.54], [1.85, 6.55, 31.76], [3.09, 5.67, 30.82], [2.78, 7.88, 29.89], [3.09, 5.65, 28.94], [-1.25, 12.71, 28.05], [3.91, 7.02, 27.24], [-0.01, 3.91, 39.59], [0.3, 1.71, 38.86], [-0.94, 2.59, 37.93], [1.23, 3.03, 37.0], [-4.04, 8.76, 36.09], [2.16, 4.36, 35.14], [-3.11, 10.08, 34.39], [0.3, 1.71, 32.54], [-0.01, 3.91, 31.76], [1.23, 3.03, 30.81], [0.91, 5.23, 29.89], [1.25, 3.05, 28.92], [-3.11, 10.09, 28.03], [2.15, 4.44, 27.09], [-1.25, 12.72, 39.59], [-0.94, 10.52, 38.86], [-2.18, 11.4, 37.93], [-0.01, 11.84, 37.0], [0.3, 9.64, 36.09], [0.92, 13.16, 35.14], [1.23, 10.96, 34.39], [-0.94, 10.52, 32.54], [-1.25, 12.72, 31.77], [-0.01, 11.84, 30.82], [-0.32, 14.05, 29.9], [-0.01, 11.84, 28.98], [1.23, 10.97, 28.05], [0.91, 13.19, 27.27], [-3.11, 10.08, 39.59], [-2.8, 7.88, 38.86], [-4.04, 8.76, 37.93], [-1.87, 9.2, 37.0], [-1.56, 7.0, 36.09], [-0.94, 10.52, 35.14], [-0.63, 8.32, 34.39], [-2.8, 7.88, 32.54], [-3.11, 10.08, 31.76], [-1.87, 9.2, 30.81], [-2.18, 11.4, 29.89], [-1.88, 9.18, 28.91], [-0.62, 8.3, 28.01], [-0.93, 10.5, 27.27], [-4.97, 7.44, 39.59], [0.92, 13.16, 38.86], [-0.32, 14.04, 37.93], [-3.73, 6.56, 37.0], [2.16, 12.28, 36.09], [-2.8, 7.88, 35.14], [-2.49, 5.68, 34.39], [0.92, 13.16, 32.54], [-4.96, 7.44, 31.76], [-3.73, 6.56, 30.81], [-4.03, 8.76, 29.88], [-3.72, 6.58, 28.91], [-2.49, 5.66, 28.03], [-2.79, 7.87, 27.13]], "largest_force_eV_per_A": 0.048}, "notes_on_the_results": {"warnings": ["BaSrTi₂O₆'s bare levels, and so the dipole, are those of its partly filled plane, and may be far from a real surface's. So may the line-up, where the crystals hardly bond.", "The Fermi level has reached r²SCAN's own conduction band, whose carriers hold it back, so the barriers are less sure. The edges are read just behind the relaxed atoms."]}, "run_times": ["structure search with the learned potential PET-MAD and D3 (266 atoms): 525 s on 16 vCPUs (AMD EPYC).", "r²SCAN+rVV10 potentials and edges of a bulk crystal in our DFT code (10 atoms): 10 s on 16 vCPUs (AMD EPYC).", "HSE06 band edges of a bulk crystal in our DFT code (10 atoms): 11 s on 16 vCPUs (AMD EPYC).", "r²SCAN+rVV10 relaxation of a slab in our DFT code, 3 runs (126 to 266 atoms): 122 to 2,195 s each on 16 vCPUs (Intel Xeon).", "r²SCAN+rVV10 single point of a slab in our DFT code (266 atoms): 499 s on 60 vCPUs (Intel Xeon).", "r²SCAN+rVV10 single point of a slab in our DFT code, 2 runs (126 to 140 atoms): 177 to 368 s each on 16 vCPUs (Intel Xeon)."]}